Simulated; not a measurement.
{"formula": "Ba3V2S7", "space_group": "P6_3", "property": "orbital make-up of the electronic states", "method": {"name": "r²SCAN+rVV10, with Löwdin's projections of the states", "program": "our DFT code", "known_error": "In our tests on 61 crystals, our DFT code and VASP agreed within 0.05 eV on a centre and 1 point on a share nine times in ten, but another choice of orbitals often changes a share by 10 to 60% of itself, and typically moves a centre by 0.1 eV, or by 0.3 for an early metal's d and 0.7 for a metal's p."}, "notes": ["Our DFT code projects the states on free atoms' orbitals, made orthogonal by Löwdin's method, and our own script averages over energy, so counts and shares are approximate.", "A shell's centre is the mean energy of the middle 80% of its filled states, over all its element's atoms, and its marks are the means around their 10% and 90% points. Its count includes its share of the bonds, so a formally empty shell has one too.", "Energies are from the valence-band top, and states are counted down to −17 eV. A shell may have gaps between its marks, so its centre is a mean and needn't be a level. Weight in a distant band can pull a mark far out, and the centre too.", "The shares of the highest filled and the lowest empty state are means over any states that are degenerate with them. Those within 0.3 eV can differ, since a flatter band nearby can outweigh that state.", "The rest of the states lies in shells that aren't named, such as most elements' outer s, or in no orbital, as between the atoms. Most metals' empty p shells aren't projected on, so their neighbours' counts and shares take in part of that weight.", "The empty d shell of Ba is projected on for the shares, and not for the counts.", "The d shell of Ba is wide enough to take in part of the neighbours' states, so its weight in the filled states can be too high.", "These states are calculated without spin–orbit coupling, which would split Ba 5p.", "The remaining notes are on the crystal's structure and ground state.", "r²SCAN+rVV10 can choose the wrong magnetic order, or give one to a crystal that really has none."], "caution": "The crystal's structure or ground state is in some doubt; see the notes after the results.", "structure": {"cell": {"a": 11.106, "c": 5.941}, "sites": [["Ba", "6c", 0.1264, 0.3655, 0], ["V", "2a", 0, 0, 0.239], ["V", "2b", "1/3", "2/3", 0.5666], ["S", "2b", "1/3", "2/3", 0.209], ["S", "6c", 0.0685, 0.2021, 0.4884], ["S", "6c", 0.1262, 0.5967, 0.6871]], "relaxed_in": "r²SCAN+rVV10", "starting_structure": "a guess, made by putting other elements into another crystal's structure, and relaxing or resizing it with learned potentials"}, "values": {"filled_shells": {"Ba 5p": {"electrons_per_atom": 6.0, "centre_eV": -12.86, "lower_mark_eV": -13.7, "upper_mark_eV": -11.8}, "V 3d": {"electrons_per_atom": 3.7, "centre_eV": -2.87, "lower_mark_eV": null, "upper_mark_eV": -0.3}, "S 3p": {"electrons_per_atom": 5.0, "centre_eV": -2.9, "lower_mark_eV": -4.2, "upper_mark_eV": -1.5}}, "shares_within_0.3_eV_of_the_valence_band_top_percent": {"V 3d": 68, "S 3p": 24, "Ba 5d": 5, "the rest": 3}, "shares_within_0.3_eV_of_the_conduction_band_bottom_percent": {"V 3d": 69, "S 3p": 21, "Ba 5d": 6, "the rest": 4}, "shares_of_the_highest_filled_state_percent": {"V 3d": 68, "S 3p": 26, "Ba 5d": 4, "the rest": 2}, "shares_of_the_lowest_empty_state_percent": {"V 3d": 71, "S 3p": 20, "Ba 5d": 6, "the rest": 3}, "other_spins_edge_below_the_valence_band_top_eV": 0.76, "other_spins_edge_above_the_conduction_band_bottom_eV": 0.27, "top_and_bottom_have_opposite_spins": false}, "ground_state": {"method": "r²SCAN+rVV10", "program": "our DFT code", "energy_above_hull_meV_per_atom": 0, "magnetic_order": "ferromagnetic", "kind_of_order_is_decided_in_this_method": false}, "notes_on_the_results": {"notes": ["Part of V 3d lies far down, among the s bands, which pull its lower mark down to −5.9 eV, so that isn't given as a value.", "The highest energy at which Ba 5p holds most of the states is −12.69 eV, with no empty range between that and the next filled states.", "The remaining notes are on the crystal's structure and ground state.", "The magnetic order is undecided, since the lowest states are too close to rank with confidence.", "A distortion to a lower symmetry shifts atoms by up to 0.02 Å, which is averaged out in the structure that is given.", "Calculated moments can open a gap as narrow as this crystal's in one that is really a metal, as r²SCAN's do in TaSe₂, though a real gap may also be wider."]}, "run_times": {"this_property": ["Our DFT code, r²SCAN+rVV10 single point with density of states, 2 runs (24 atoms, 45 k-points, 360-point k-mesh for the density of states, spin-polarised): 6.8 to 7.3 min each on 16 vCPUs (AMD EPYC).", "Of these, the runs added for the analysis of the shells (methods run: r²SCAN+rVV10) used 1.8 vCPU-hours.", "Of these, the runs added for the analysis of the band edges (methods run: r²SCAN+rVV10) used 2.0 vCPU-hours.", "A calculation may also rest on runs that weren't added for it."]}}